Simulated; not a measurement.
{"formula": "BaCr2S4", "space_group": "Pmmn", "property": "Bader charges", "method": {"name": "r²SCAN, with Bader's analysis of the density", "program": "our DFT code", "known_error": "In our tests on over 100 crystals, our DFT code's and VASP's mean charges of an element differed by 0.01 e in the median, and by about 0.3 e at most, in perchlorates, where our DFT code's match a calculation with all the electrons."}, "notes": ["A Bader charge is not an oxidation state: in a salt it's usually smaller, and in an alloy it also counts how the atoms share the space.", "Our own script averages the atoms' charges, and gives any maximum of the density on a bond between two like atoms of a non-metal or metalloid to those atoms.", "The remaining notes are on the crystal's structure and ground state.", "r²SCAN can choose the wrong magnetic order, or give one to a crystal that really has none."], "caution": "The crystal's structure or ground state is in some doubt; see the notes after the results.", "structure": {"origin_choice": 2, "cell": {"a": 7.128, "b": 14.455, "c": 6.19}, "sites": [["Ba", "2a", 0.25, 0.25, 0.1391], ["Ba", "2b", 0.25, 0.75, 0.4689], ["Cr", "4c", 0, 0, 0], ["Cr", "4e", 0.25, 0.0019, 0.4971], ["S", "4e", 0.25, 0.0891, 0.826], ["S", "4e", 0.25, 0.5875, 0.1615], ["S", "8g", 0.001, 0.5905, 0.6662]], "relaxed_in": "r²SCAN", "starting_structure": "a guess, made by putting other elements into another crystal's structure, and relaxing or resizing it with learned potentials"}, "values": {"mean_charges_e": {"Ba": 1.51, "Cr": 1.42, "S": -1.09}, "mean_basin_volumes_Å3": {"Ba": 29.1, "Cr": 9.8, "S": 27.4}}, "ground_state": {"method": "r²SCAN", "program": "our DFT code", "energy_above_hull_meV_per_atom": 0, "magnetic_order": "antiferromagnetic", "kind_of_order_is_decided_in_this_method": false}, "notes_on_the_results": {"notes": ["The remaining notes are on the crystal's structure and ground state.", "The magnetic order is undecided, since the lowest states are too close to rank with confidence.", "The gap depends on the order: in r²SCAN and on the same k-points, another state, with a net moment of 6.0 μB per formula unit, has a gap that is 0.25 eV narrower.", "Without a U, the gap in r²SCAN of a compound with moments on an open d shell can be several times too narrow."]}, "run_times": {"this_property": ["Our DFT code, r²SCAN single point with Bader charges (28 atoms, 108 k-points, spin-polarised): 66 s on 16 vCPUs (AMD EPYC)."]}}